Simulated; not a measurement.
{"series": "added X (15.3 per nm², or 3 for each (1×1) cell of the unreconstructed face), on a rearranged form of bare C54-TiSi₂(001)", "what_changes": "the halogen X", "about": "These values are gathered from the members' own records, and the series may have further members that aren't given here. A pair of members is compared in the methods that have both. The methods disagree on it if two put it in opposite orders, each by more than any stated margin, and it's otherwise too close to tell if one is within that margin. Signs are counted likewise. A percentage is null where the mean size is within the margin. Agreement between methods doesn't show that they're right.", "quantities": [{"quantity": "the mean energy of 1/2 X₂(g) → X(surface), in eV", "methods_and_checks": ["r²SCAN+rVV10, on the lowest structures that a search on learned potentials and DFT's relaxations found. A mean or a change counts from the starting surface. RPBE and rev-vdW-DF2 are single points on the r²SCAN+rVV10 structures and lattice, and of those only rev-vdW-DF2 has dispersion. The cell keeps the untreated lattice, so a modified layer can be strained. Energies have no zero-point, thermal or spin–orbit terms, and none is a barrier. These values haven't been checked against measurements. The starting surface is a rearranged form, which a search with nothing added found below the surface as it was first made."], "members": [{"member": "F", "note": "Back bonds broken in the cell: 47. Added atoms that lie beneath a neighbour: 4. Atoms other than H, N, O, S and halogens that lie over 1.2 Å from the starting places that they best match: 12 Si (up to 4.1 Å; 4 lifted by over 1.5 Å, and at most 2.8) and 3 Ti (up to 4.5 Å). With so many moved, another matching of the atoms could give far fewer broken and new bonds. New bonds among the surface's own atoms: 1 Ti–Ti, 14 Si–Ti and 20 Si–Si.", "r²SCAN+rVV10": -4.41, "RPBE": -3.78, "rev-vdW-DF2": -4.14}, {"member": "Cl", "note": "Back bonds broken in the cell: 41. Added atoms that lie beneath a neighbour: 3. Atoms other than H, N, O, S and halogens that lie over 1.2 Å from the starting places that they best match: 10 Si (up to 6.2 Å; 4 lifted by over 1.5 Å, and at most 3.9) and 3 Ti (up to 8.9 Å; 2 lifted by over 1.5 Å, and at most 5.5). With so many moved, another matching of the atoms could give far fewer broken and new bonds. New bonds among the surface's own atoms: 7 Si–Ti and 13 Si–Si.", "r²SCAN+rVV10": -2.13, "RPBE": -1.63, "rev-vdW-DF2": -1.97}, {"member": "Br", "note": "Back bonds broken in the cell: 41. Added atoms that lie beneath a neighbour: 3. Atoms other than H, N, O, S and halogens that lie over 1.2 Å from the starting places that they best match: 9 Si (up to 6.3 Å; 5 lifted by over 1.5 Å, and at most 4.0) and 3 Ti (up to 9.2 Å; 2 lifted by over 1.5 Å, and at most 6.1). With so many moved, another matching of the atoms could give far fewer broken and new bonds. New bonds among the surface's own atoms: 6 Si–Ti and 13 Si–Si.", "r²SCAN+rVV10": -1.7, "RPBE": -1.15, "rev-vdW-DF2": -1.55}], "agreement": {"margin": 0.03, "all methods": {"on_each_member's_sign": {"agree": 3, "disagree": 0}, "on_each_pair's_order": {"agree": 3, "disagree": 0}}, "RPBE against r²SCAN+rVV10": {"on_each_member's_sign": {"agree": 3, "disagree": 0}, "on_each_pair's_order": {"agree": 3, "disagree": 0}, "mean_difference": 0.56, "mean_absolute_difference_as_percent_of_the_mean_size": 20.4, "mean_absolute_difference_in_changes_between_members_as_percent_of_their_mean_size": 4.8}, "rev-vdW-DF2 against r²SCAN+rVV10": {"on_each_member's_sign": {"agree": 3, "disagree": 0}, "on_each_pair's_order": {"agree": 3, "disagree": 0}, "mean_difference": 0.193, "mean_absolute_difference_as_percent_of_the_mean_size": 7.0, "mean_absolute_difference_in_changes_between_members_as_percent_of_their_mean_size": 4.4}}}, {"quantity": "the change of the work function, in eV", "methods_and_checks": ["r²SCAN+rVV10, on the lowest structures that a search on learned potentials and DFT's relaxations found. A mean or a change counts from the starting surface. RPBE and rev-vdW-DF2 are single points on the r²SCAN+rVV10 structures and lattice, and of those only rev-vdW-DF2 has dispersion. The cell keeps the untreated lattice, so a modified layer can be strained. Energies have no zero-point, thermal or spin–orbit terms, and none is a barrier. These values haven't been checked against measurements. The starting surface is a rearranged form, which a search with nothing added found below the surface as it was first made. A rebuilt layer's shift of levels depends on the structure that its search ended in, which all the methods share. In 76 such layers a second search moved it by a mean 22% (0.24 eV) in r²SCAN+rVV10, and by up to 2 eV, with a change of sign. It moved 78 plain overlayers' shifts by a mean 4%, and seven of those by 0.05 to 0.5 eV."], "members": [{"member": "F", "r²SCAN+rVV10": 1.02, "RPBE": 1.03, "rev-vdW-DF2": 1.02}, {"member": "Cl", "r²SCAN+rVV10": 1.26, "RPBE": 1.25, "rev-vdW-DF2": 1.2}, {"member": "Br", "r²SCAN+rVV10": 1.09, "RPBE": 1.03, "rev-vdW-DF2": 0.99}], "agreement": {"margin": 0.03, "all methods": {"on_each_member's_sign": {"agree": 3, "disagree": 0}, "on_each_pair's_order": {"agree": 2, "disagree": 0, "too_close_to_tell": 1}}, "RPBE against r²SCAN+rVV10": {"on_each_member's_sign": {"agree": 3, "disagree": 0}, "on_each_pair's_order": {"agree": 2, "disagree": 0, "too_close_to_tell": 1}, "mean_difference": -0.02, "mean_absolute_difference_as_percent_of_the_mean_size": 2.4, "mean_absolute_difference_in_changes_between_members_as_percent_of_their_mean_size": 29.2}, "rev-vdW-DF2 against r²SCAN+rVV10": {"on_each_member's_sign": {"agree": 3, "disagree": 0}, "on_each_pair's_order": {"agree": 2, "disagree": 0, "too_close_to_tell": 1}, "mean_difference": -0.0533, "mean_absolute_difference_as_percent_of_the_mean_size": 4.7, "mean_absolute_difference_in_changes_between_members_as_percent_of_their_mean_size": 41.7}}}, {"quantity": "the energy to take off TiX₄(g), in eV", "methods_and_checks": ["r²SCAN+rVV10. Each value is one local removal from the lowest structure that a search found, with ligands from within 5 Å. What stays behind was only relaxed, so a value is an upper bound, and can jump by several eV between members with the atom that was within reach and how well its hole heals. All the methods share those structures, so their agreement doesn't make such a jump a trend in etching. None has been checked against a measurement. RPBE and rev-vdW-DF2 are single points on the r²SCAN+rVV10 structures and lattice, and of those only rev-vdW-DF2 has dispersion. The cell keeps the untreated lattice, so a modified layer can be strained. Energies have no zero-point, thermal or spin–orbit terms, and none is a barrier."], "members": [{"member": "F", "note": "Bonds cut: 5 Si–Ti, 3 Ti–F and 3 Si–F. It had 3 of its 4 ligands, and took 1 from other atoms.", "r²SCAN+rVV10": 4.47, "RPBE": 1.85, "rev-vdW-DF2": 3.5}, {"member": "Cl", "note": "Bonds cut: 2 Ti–Cl. It had 4 of its 4 ligands already.", "r²SCAN+rVV10": 0.77, "RPBE": -0.62, "rev-vdW-DF2": 0.65}, {"member": "Br", "note": "Bonds cut: 2 Ti–Br. It had 4 of its 4 ligands already.", "r²SCAN+rVV10": 0.49, "RPBE": -1.11, "rev-vdW-DF2": 0.35}], "agreement": {"margin": 0.03, "all methods": {"on_each_member's_sign": {"agree": 1, "disagree": 2}, "on_each_pair's_order": {"agree": 3, "disagree": 0}}, "RPBE against r²SCAN+rVV10": {"on_each_member's_sign": {"agree": 1, "disagree": 2}, "on_each_pair's_order": {"agree": 3, "disagree": 0}, "mean_difference": -1.87, "mean_absolute_difference_as_percent_of_the_mean_size": 97.9, "mean_absolute_difference_in_changes_between_members_as_percent_of_their_mean_size": 30.9}, "rev-vdW-DF2 against r²SCAN+rVV10": {"on_each_member's_sign": {"agree": 3, "disagree": 0}, "on_each_pair's_order": {"agree": 3, "disagree": 0}, "mean_difference": -0.41, "mean_absolute_difference_as_percent_of_the_mean_size": 21.5, "mean_absolute_difference_in_changes_between_members_as_percent_of_their_mean_size": 21.4}}}, {"quantity": "the energy to take off SiX₄(g), in eV", "methods_and_checks": ["r²SCAN+rVV10. Each value is one local removal from the lowest structure that a search found, with ligands from within 5 Å. What stays behind was only relaxed, so a value is an upper bound, and can jump by several eV between members with the atom that was within reach and how well its hole heals. All the methods share those structures, so their agreement doesn't make such a jump a trend in etching. None has been checked against a measurement. RPBE and rev-vdW-DF2 are single points on the r²SCAN+rVV10 structures and lattice, and of those only rev-vdW-DF2 has dispersion. The cell keeps the untreated lattice, so a modified layer can be strained. Energies have no zero-point, thermal or spin–orbit terms, and none is a barrier."], "members": [{"member": "F", "note": "Bonds cut: 1 Si–F and 2 Ti–F. It had 4 of its 4 ligands already.", "r²SCAN+rVV10": 0.66, "RPBE": -0.7, "rev-vdW-DF2": 0.34}, {"member": "Cl", "note": "Bonds cut: 1 Si–Si, 1 Si–Cl and 1 Ti–Cl. It had 3 of its 4 ligands, and took 1 from other atoms.", "r²SCAN+rVV10": 1.08, "RPBE": -0.5, "rev-vdW-DF2": 1.05}, {"member": "Br", "note": "Bonds cut: 1 Si–Br and 1 Si–Si. It had 3 of its 4 ligands, and took 1 from other atoms.", "r²SCAN+rVV10": 0.93, "RPBE": -0.95, "rev-vdW-DF2": 0.79}], "agreement": {"margin": 0.03, "all methods": {"on_each_member's_sign": {"agree": 0, "disagree": 3}, "on_each_pair's_order": {"agree": 2, "disagree": 1}}, "RPBE against r²SCAN+rVV10": {"on_each_member's_sign": {"agree": 0, "disagree": 3}, "on_each_pair's_order": {"agree": 2, "disagree": 1}, "mean_difference": -1.61, "mean_absolute_difference_as_percent_of_the_mean_size": 180.5, "mean_absolute_difference_in_changes_between_members_as_percent_of_their_mean_size": 123.8}, "rev-vdW-DF2 against r²SCAN+rVV10": {"on_each_member's_sign": {"agree": 3, "disagree": 0}, "on_each_pair's_order": {"agree": 3, "disagree": 0}, "mean_difference": -0.163, "mean_absolute_difference_as_percent_of_the_mean_size": 18.4, "mean_absolute_difference_in_changes_between_members_as_percent_of_their_mean_size": 69.0}}}, {"quantity": "the energy to take off TiX₃(g), in eV", "methods_and_checks": ["r²SCAN+rVV10. Each value is one local removal from the lowest structure that a search found, with ligands from within 5 Å. What stays behind was only relaxed, so a value is an upper bound, and can jump by several eV between members with the atom that was within reach and how well its hole heals. All the methods share those structures, so their agreement doesn't make such a jump a trend in etching. None has been checked against a measurement. RPBE and rev-vdW-DF2 are single points on the r²SCAN+rVV10 structures and lattice, and of those only rev-vdW-DF2 has dispersion. The cell keeps the untreated lattice, so a modified layer can be strained. Energies have no zero-point, thermal or spin–orbit terms, and none is a barrier."], "members": [{"member": "Cl", "note": "Bonds cut: 2 Ti–Cl. It had 3 of its 3 ligands already.", "r²SCAN+rVV10": 2.12, "RPBE": 1.05, "rev-vdW-DF2": 2.14}, {"member": "Br", "note": "Bonds cut: 2 Ti–Br. It had 3 of its 3 ligands already.", "r²SCAN+rVV10": 1.87, "RPBE": 0.63, "rev-vdW-DF2": 1.87}], "agreement": {"margin": 0.03, "all methods": {"on_each_member's_sign": {"agree": 2, "disagree": 0}, "on_each_pair's_order": {"agree": 1, "disagree": 0}}, "RPBE against r²SCAN+rVV10": {"on_each_member's_sign": {"agree": 2, "disagree": 0}, "on_each_pair's_order": {"agree": 1, "disagree": 0}, "mean_difference": -1.16, "mean_absolute_difference_as_percent_of_the_mean_size": 57.9, "mean_absolute_difference_in_changes_between_members_as_percent_of_their_mean_size": 68.0}, "rev-vdW-DF2 against r²SCAN+rVV10": {"on_each_member's_sign": {"agree": 2, "disagree": 0}, "on_each_pair's_order": {"agree": 1, "disagree": 0}, "mean_difference": 0.01, "mean_absolute_difference_as_percent_of_the_mean_size": 0.5, "mean_absolute_difference_in_changes_between_members_as_percent_of_their_mean_size": 8.0}}}]}